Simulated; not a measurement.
{"material": "amorphous Si₉₂Y₈ oxide", "family": "silicate, aluminate and oxynitride glasses", "design": {"Al": 0, "Mg": 0, "Sr": 0, "La": 0, "Y": 8, "Sc": 0, "Ta": 0, "Ti": 0, "nitrogen": 0}, "nominal_atomic_percent": {"Si": 31.08, "Y": 2.7, "O": 66.22}, "method": "One small cell of this glass, which a learned potential quenched from the melt. r²SCAN in the DFT code relaxed the atoms without spin, in a cell whose volume the potential had set, and HSE06 was run on the result. A gap lies between a cell's highest filled and lowest empty levels at Γ, so tail and defect states count. The formation energy is from the elements' crystals and O₂ and N₂ molecules, with no correction. The quench is many orders of magnitude faster than any real melt's, and the glass has no hydrogen or pores, so a deposited film may be denser or lighter. This composition may crystallise or unmix when it is really melted.", "check_against_measurements": "None of these values has been checked against measurements.", "atoms_in_the_cell": {"O": 53, "Si": 25, "Y": 2}, "shows_crystalline_order": false, "formation_energy_ev_per_atom": -2.98, "r2scan_gap_ev": 5.307, "hse06_gap_ev": 6.41, "relaxation": {"converged": true, "steps": 8, "energy_change_ev": -0.109, "largest_force_left_ev_per_angstrom": 0.05}, "structure_from_the_learned_potential": {"cubic_cell_side_angstrom": 10.678, "positions_angstrom": {"O": [[2.985, 4.468, 10.164], [9.884, 10.126, 8.732], [2.36, 7.897, 1.544], [3.295, 10.283, 1.028], [0.057, 1.351, 10.283], [3.45, 10.297, 6.425], [4.069, 8.494, 4.241], [7.845, 0.428, 2.987], [7.878, 9.434, 4.979], [1.689, 9.613, 4.853], [1.093, 9.612, 10.521], [1.1, 6.026, 9.349], [10.189, 4.784, 2.957], [7.039, 6.851, 10.638], [10.012, 0.243, 4.432], [9.447, 5.122, 8.556], [10.215, 8.376, 4.285], [9.73, 7.593, 9.369], [7.546, 8.868, 8.974], [0.855, 4.155, 5.206], [7.724, 9.235, 0.954], [1.85, 1.883, 6.229], [2.811, 7.631, 6.295], [4.911, 0.523, 9.694], [8.171, 6.861, 4.996], [10.392, 2.953, 7.264], [3.749, 1.852, 7.881], [5.805, 0.281, 1.439], [0.895, 9.925, 2.42], [5.201, 3.1, 9.808], [3.795, 5.044, 6.064], [5.865, 3.324, 5.568], [9.918, 5.696, 0.476], [5.337, 8.858, 10.579], [3.868, 3.185, 4.088], [3.752, 3.078, 1.458], [2.289, 4.972, 2.983], [6.302, 1.759, 7.713], [5.386, 7.111, 6.565], [9.468, 3.181, 1.088], [1.672, 0.294, 8.348], [9.316, 8.391, 6.895], [7.74, 1.394, 5.472], [5.15, 5.187, 0.897], [1.426, 2.778, 2.986], [7.954, 3.622, 6.962], [8.189, 1.035, 0.469], [5.942, 7.178, 2.317], [8.726, 2.723, 9.287], [1.905, 4.152, 7.716], [7.732, 5.11, 1.827], [5.161, 5.489, 3.998], [3.516, 6.185, 8.335]], "Si": [[4.764, 10.326, 0.357], [0.382, 9.737, 3.944], [9.148, 3.627, 8.022], [5.077, 1.82, 8.771], [9.3, 4.706, 1.582], [2.676, 0.853, 7.196], [9.305, 2.054, 10.626], [1.127, 3.297, 6.583], [6.951, 2.491, 6.409], [8.973, 8.186, 5.326], [6.522, 6.064, 1.288], [2.943, 3.375, 2.803], [7.416, 0.075, 1.487], [0.537, 0.01, 9.47], [3.067, 9.015, 5.444], [9.098, 8.745, 8.459], [10.205, 6.093, 9.615], [4.724, 4.277, 4.964], [6.915, 8.456, 10.424], [3.93, 6.522, 6.806], [4.322, 3.943, 0.191], [0.854, 4.214, 3.603], [2.367, 5.189, 8.857], [8.37, 0.264, 4.497], [1.907, 9.396, 1.227]], "Y": [[3.752, 6.801, 2.614], [6.192, 7.449, 4.624]]}}, "structure_relaxed_by_dft": {"cubic_cell_side_angstrom": 10.678, "positions_angstrom": {"O": [[3.029, 4.426, 10.124], [9.882, 10.139, 8.75], [2.315, 7.923, 1.58], [3.296, 10.279, 1.017], [0.048, 1.367, 10.296], [3.44, 10.292, 6.466], [4.081, 8.513, 4.272], [7.832, 0.438, 2.98], [7.907, 9.453, 4.987], [1.707, 9.673, 4.838], [1.089, 9.623, 10.519], [1.135, 6.009, 9.401], [10.207, 4.804, 2.947], [7.068, 6.843, 10.657], [10.008, 0.295, 4.416], [9.496, 5.135, 8.507], [10.241, 8.423, 4.3], [9.779, 7.597, 9.38], [7.573, 8.853, 8.999], [0.848, 4.141, 5.193], [7.71, 9.241, 0.975], [1.851, 1.884, 6.219], [2.769, 7.637, 6.272], [4.873, 0.461, 9.645], [8.226, 6.875, 5.029], [10.369, 2.921, 7.238], [3.752, 1.881, 7.86], [5.792, 0.3, 1.402], [0.885, 9.987, 2.414], [5.226, 3.026, 9.813], [3.715, 5.044, 6.02], [5.812, 3.323, 5.642], [9.894, 5.661, 0.445], [5.352, 8.844, 10.585], [3.857, 3.145, 4.1], [3.764, 3.071, 1.455], [2.306, 4.962, 3.005], [6.321, 1.715, 7.719], [5.35, 7.079, 6.519], [9.458, 3.165, 1.13], [1.666, 0.349, 8.368], [9.333, 8.413, 6.909], [7.726, 1.421, 5.456], [5.222, 5.117, 0.838], [1.441, 2.769, 2.968], [7.933, 3.634, 6.973], [8.167, 1.038, 0.44], [5.899, 7.144, 2.304], [8.738, 2.777, 9.307], [1.87, 4.144, 7.713], [7.744, 5.126, 1.857], [5.172, 5.454, 4.007], [3.507, 6.181, 8.302]], "Si": [[4.76, 10.304, 0.34], [0.385, 9.79, 3.945], [9.152, 3.64, 8.013], [5.08, 1.778, 8.758], [9.295, 4.702, 1.584], [2.672, 0.867, 7.202], [9.298, 2.065, 10.634], [1.112, 3.287, 6.573], [6.94, 2.49, 6.423], [9.001, 8.21, 5.336], [6.517, 6.047, 1.287], [2.957, 3.366, 2.802], [7.398, 0.084, 1.477], [0.529, 0.037, 9.476], [3.056, 9.031, 5.454], [9.118, 8.745, 8.473], [10.227, 6.084, 9.6], [4.686, 4.262, 4.973], [6.931, 8.445, 10.442], [3.889, 6.518, 6.766], [4.357, 3.904, 0.173], [0.866, 4.198, 3.585], [2.38, 5.174, 8.846], [8.367, 0.282, 4.492], [1.893, 9.423, 1.233]], "Y": [[3.699, 6.874, 2.716], [6.23, 7.375, 4.624]]}}, "run_times": ["a learned potential's quench at 7 K/ps in LAMMPS, 4 melts to a run, 4 runs (400 to 402 atoms): 3,536 to 4,125 s each on 4 vCPUs (AMD EPYC).", "a learned potential's quench of 6 small cells in LAMMPS (80 atoms): 284 s on 4 vCPUs (AMD EPYC).", "r²SCAN relaxation, 6 runs (80 atoms): 18 to 53 s each on 16 vCPUs (AMD EPYC).", "r²SCAN single point, 6 runs (80 atoms): 6 to 14 s each on 16 vCPUs (AMD EPYC, Intel Xeon).", "HSE06 single point, 6 runs (80 atoms): 16 to 30 s each on 16 vCPUs (AMD EPYC, Intel Xeon)."]}